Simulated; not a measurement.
{"formula": "Ti3Te", "space_group": "I-4", "property": "magnetic ground state among collinear orders", "method": {"name": "r²SCAN", "program": "dft", "known_error": "On metals with no moment on V to Ni or in an f shell in our tests, it told rightly whether a magnet has a net moment or is an antiferromagnet in 4 of 7, gave moments to 7 of 18 that have no magnetic order, and made weak magnets' moments several times too large. Its competing phases and elements may have used one too. Put on one zero, their energies agreed within 0.13 meV per atom in nine of ten, but about one magnetic run in fifty ended in another state."}, "notes": ["The moments are spins alone, and a site's is that within a sphere whose radius is about 0.4 of its atom's shortest bond.", "A label such as Ti1 counts that element's sites, in the structure's order.", "The values with spin–orbit coupling rest on a further run, with no atom moved and the spins started along c. All the others leave it out."], "caution": "Some of these results are doubtful; see the notes after them.", "values": {"magnetic_order": "ferromagnetic", "kind_of_order_is_decided_in_this_method": false, "net_moment_μB_per_formula_unit": 0.18, "magnetisation_T": 0.029, "site_moments_μB": {"Ti1": 0.13}, "spin_polarisation_at_fermi_level_percent": -12, "with_spin_orbit": {"net_spin_moment_μB_per_formula_unit": 0.15}, "without_it_on_the_same_k_points": {"net_spin_moment_μB_per_formula_unit": 0.15}, "list_of_orders": [{"order": "parallel spins", "energy_meV_per_magnetic_atom": 0}, {"order": "no moments", "energy_meV_per_magnetic_atom": 1.0}]}, "structure": {"cell": {"a": 10.48, "c": 5.353}, "sites": [["Ti", "8g", 0.0132, 0.1478, 0.235], ["Ti", "8g", 0.083, 0.5991, 0.0559], ["Ti", "8g", 0.1924, 0.7152, 0.4705], ["Te", "8g", 0.0238, 0.2147, 0.734]], "relaxed_in": "r²SCAN", "starting_structure": "a guess, made by putting other elements into another crystal's structure, and relaxing or resizing it with learned potentials"}, "ground_state": {"method": "r²SCAN", "program": "dft", "energy_above_hull_meV_per_atom": 24}, "notes_on_the_results": {"notes": ["By their coarse meshes of k-points, the list's energies can be several meV off.", "The polarisation is averaged over about 0.1 eV, and is negative since it favours the minority spin.", "The magnetic order is undecided, since the lowest states are too close to rank with confidence. The values are for one of them. The pairs that Te bridges at over 140° are Ti–Te–Ti at 5.35 Å (150°). DFT often gives a metal weak moments that the real one lacks, so this one's may not be real.", "No state is clearly lower than this one, of those found from ten collinear starts. The list's distances and energies, per magnetic atom, are from rougher runs with fewer k-points, on the structure relaxed from parallel spins. With the full k-points, and relaxed only where that promised a gain, the best other state lies 0.8 meV per magnetic atom higher. One rougher run, whose opposed spins are slight within the atomic spheres, ended 1.6 meV per magnetic atom above parallel spins, and isn't counted among the other states. The atoms that count as magnetic here are 1/3 of the Ti."]}}